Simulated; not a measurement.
{"title": "Ordered monolayers of R–SO₃H (R = butyl) on bare hexagonal La₂O₃(0001)", "method": "Plane-wave PAW DFT in VASP 6.6.1, at 0 K with no vibrations. rev-vdW-DF2 relaxed the structures, and r²SCAN+rVV10, optB88-vdW and BEEF-vdW are single points on those. The three vdW-DFs use VASP's recommended PAW datasets at 500 eV, and r²SCAN+rVV10 harder ones at 600 eV. The single points have real-space projectors, a dipole correction and on a metal a finer mesh of k-points than the relaxations. Smearing is Gaussian, of 0.15 eV on a metal and otherwise 0.03, and energies are extrapolated to none. At each density, rigid molecules with extended chains were packed from random starts, the learned potential PET-MAD-S with D3 relaxed and varied the best of those, and DFT relaxed the lowest few. The free molecule is the lowest of up to four conformers, with its chain extended. A second search on the potential began from the lowest arrangements of the heads and their protons that it had found with ethyl tails. Where a layer seemed to lie too high it had a further start, which was built from a like layer with another tail or on a like face, or came from a longer search on the potential.", "known_errors": "This kind of calculation missed our marks against measured monolayers, each of which was compared at its measured density, or else at the one with the lowest energy per molecule. For 33 layers the change of work function was off by 0.5 to 0.6 eV (69 to 87%, by the functional), mostly too negative, which is about as poor as guessing one value. Only 8 of those were measured from a clean face, and there rev-vdW-DF2 was off by 0.4 eV (56%). The tilts of 22 were off by 23° (109%), mostly too large. The thicknesses of 13 were off by 18%, and the densities of 18 by 19%, both mostly too small. The energies are unchecked. A second, harder search of 55 random layers found a packing over 0.1 eV lower for 3 of them, by up to 0.3 eV (16%). It moved their changes of work function, which depend strongly on the packing, by about 0.14 eV (12%) on average, and by up to 1.6 eV. Finer k-points moved 16 layers' energies by at most 0.02 eV (0.3% on average). The layer is a perfect crystal with at most three molecules in its cell, on a flat face. So small a cell can space the heads unevenly, which overstates a layer's crowding. A real layer has disordered chains, domains and pinholes, and may rebuild the face, as thiolates do on Cu, Ag and Au by binding adatoms. The search started from the stated form of the head, with acidic protons free to move, so another form may be lower. No barrier to forming the layer, or to its falling apart, was calculated. The energies leave out the entropy that a gas loses on binding, and any solvent, so they don't by themselves say which density forms. ", "face": {"name": "bare hexagonal La₂O₃(0001)", "made": "The slab was cut from the bulk crystal, with 2 layers of five planes, of which the lowest is held. Its back is bare and relaxed. It keeps the lattice constants of r²SCAN+rVV10, and was relaxed again in each layer's own cell."}, "molecule": {"formula": "C₄H₁₀O₃S", "smiles": "OS(=O)(=O)CCCC", "R": "butyl"}, "equation": "R–SO₃H → RSO₃* + H*", "notation": "* marks what is on the face, and a negative energy is downhill from the clean face and the gas. The H* is on one of the face's anions. A tilt is from the face's normal, and the thickness runs from the clean face's highest atom to each molecule's highest, both other than H, and is averaged over the cell's molecules. The change of work function is that of the vacuum level over the face, against that under the slab. It leaves out band bending.", "layers": [{"molecules_per_nm²": 4.99, "area_per_molecule_Å²": 20.0, "molecules_in_the_cell": 2, "k_points": "3×3", "energy_of_the_equation_per_molecule_eV": {"rev-vdW-DF2": -2.29, "r²SCAN+rVV10": -2.62, "optB88-vdW": -2.56, "BEEF-vdW": -1.76}, "energy_per_area_in_rev-vdW-DF2_eV_per_nm²": -11.4, "change_of_work_function_eV": {"rev-vdW-DF2": -0.78, "r²SCAN+rVV10": -0.71, "optB88-vdW": -0.78, "BEEF-vdW": -0.64}, "tilt_of_each_tail_degrees": [17, 24], "thickness_Å": 7.6, "gauche_bonds_within_the_cell's_tails": 0, "each_molecule's_bonds_to_the_face_Å": ["O–La 2.63, O–La 2.71, O–La 2.73", "O–La 2.67, O–La 2.69, O–La 2.71, O–La 2.75, O–La 3.05"], "packings_relaxed_with_the_potential": 480, "DFT's_other_packings_above_it_eV_per_molecule": [0.07, 0.1], "notes_on_the_results": {"doubts": ["One of the face's La has moved by 1.2 Å under the layer, and the values include that change of the face."]}}, {"molecules_per_nm²": 3.74, "area_per_molecule_Å²": 26.7, "molecules_in_the_cell": 2, "k_points": "2×3", "energy_of_the_equation_per_molecule_eV": {"rev-vdW-DF2": -3.0, "r²SCAN+rVV10": -3.28, "optB88-vdW": -3.27, "BEEF-vdW": -2.75}, "energy_per_area_in_rev-vdW-DF2_eV_per_nm²": -11.2, "change_of_work_function_eV": {"rev-vdW-DF2": -1.23, "r²SCAN+rVV10": -1.19, "optB88-vdW": -1.23, "BEEF-vdW": -1.1}, "tilt_of_each_tail_degrees": [41, 55], "thickness_Å": 6.4, "gauche_bonds_within_the_cell's_tails": 0, "each_molecule's_bonds_to_the_face_Å": ["O–La 2.64, O–La 2.66, O–La 2.74, O–La 3.11", "O–La 2.59, O–La 2.82, O–La 2.94, O–La 2.99, O–La 3.13"], "packings_relaxed_with_the_potential": 476, "DFT's_other_packings_above_it_eV_per_molecule": [0.17, 0.19, 0.23, 0.25, 0.3], "notes_on_the_results": {"doubts": ["One of the face's O has moved by 2.4 Å under the layer, and the values include that change of the face."]}}, {"molecules_per_nm²": 2.99, "area_per_molecule_Å²": 33.4, "molecules_in_the_cell": 2, "k_points": "2×3", "energy_of_the_equation_per_molecule_eV": {"rev-vdW-DF2": -2.8, "r²SCAN+rVV10": -3.13, "optB88-vdW": -3.08, "BEEF-vdW": -2.49}, "energy_per_area_in_rev-vdW-DF2_eV_per_nm²": -8.4, "change_of_work_function_eV": {"rev-vdW-DF2": -1.36, "r²SCAN+rVV10": -1.32, "optB88-vdW": -1.37, "BEEF-vdW": -1.26}, "tilt_of_each_tail_degrees": [78, 79], "thickness_Å": 4.9, "gauche_bonds_within_the_cell's_tails": 0, "each_molecule's_bonds_to_the_face_Å": ["O–La 2.70, O–La 2.73, O–La 2.83, O–La 2.96, O–La 3.02, O–La 3.11", "O–La 2.63, O–La 2.67, O–La 2.70"], "packings_relaxed_with_the_potential": 421, "DFT's_other_packings_above_it_eV_per_molecule": [0.02, 0.03, 0.03, 0.03, 0.06], "notes_on_the_results": {"doubts": ["One of the face's O has moved by 1.0 Å under the layer, and the values include that change of the face."]}}], "between_the_densities": {"molecules_per_nm²_with_the_lowest_energy_per_molecule": {"rev-vdW-DF2": 3.74, "r²SCAN+rVV10": 3.74, "optB88-vdW": 3.74, "BEEF-vdW": 3.74}, "one_density_is_within_0.05_eV_of_the_lowest_in_every_method": true, "energy_of_each_added_molecule_eV": {"from 2.99 to 3.74 per nm²": {"rev-vdW-DF2": -3.8, "r²SCAN+rVV10": -3.9, "optB88-vdW": -4.0, "BEEF-vdW": -3.8}, "from 3.74 to 4.99 per nm²": {"rev-vdW-DF2": -0.2, "r²SCAN+rVV10": -0.7, "optB88-vdW": -0.5, "BEEF-vdW": 1.2}}, "note": "An added molecule's energy is a small difference between two layers, which magnifies their errors several times."}, "structure_of_one_layer": {"molecules_per_nm²": 4.99, "cell_Å": [[-5.893, -3.402, 0.0], [0.0, -6.805, 0.0], [0.0, 0.0, 36.0]], "atoms_Å": ["O -1.97 -5.67 1.00 held", "La -3.93 -4.54 1.60 held", "O -3.93 -6.80 3.11 held", "La -1.97 -5.67 4.59 held", "O -3.93 -4.54 5.24 held", "O -1.92 -5.68 7.08", "La -3.99 -4.49 7.68", "O -3.93 -6.16 9.36", "La -1.89 -5.82 10.54", "O -3.62 -4.41 11.70", "O -0.00 -2.27 1.00 held", "La -1.97 -1.14 1.60 held", "O -1.97 -3.40 3.11 held", "La -0.00 -2.27 4.59 held", "O -1.97 -1.14 5.24 held", "O -0.04 -2.33 7.01", "La -1.93 -1.14 7.69", "O -2.01 -3.57 9.06", "La 0.12 -2.19 10.74", "O -2.26 -1.45 10.63", "O -3.93 -2.27 1.00 held", "La -0.00 -4.54 1.60 held", "O -0.00 -6.80 3.11 held", "La -3.93 -2.27 4.59 held", "O -0.00 -4.54 5.24 held", "O -3.94 -2.19 7.06", "La 0.02 -4.55 7.76", "O -0.08 -0.30 9.17", "La -4.08 -2.01 11.90", "O 0.10 -4.58 10.67", "O -5.35 -6.73 13.08", "S -5.11 -7.03 14.52", "O -4.42 -5.95 15.21", "O -4.44 -8.36 14.57", "C -6.68 -7.21 15.37", "C -6.44 -7.40 16.86", "C -7.74 -7.39 17.67", "C -7.50 -7.41 19.17", "H -7.24 -8.04 14.89", "H -7.25 -6.30 15.16", "H -5.88 -8.33 17.05", "H -5.78 -6.58 17.21", "H -8.38 -8.24 17.37", "H -8.32 -6.49 17.39", "H -6.94 -8.30 19.48", "H -8.45 -7.40 19.74", "H -6.91 -6.53 19.49", "O -2.29 0.56 13.23", "S -1.31 -0.50 13.56", "O -0.12 -0.30 12.67", "O -1.88 -1.84 13.41", "C -0.74 -0.36 15.25", "C -1.88 -0.47 16.26", "C -1.41 -0.57 17.71", "C -2.59 -0.60 18.68", "H -0.17 0.57 15.31", "H 0.00 -1.17 15.34", "H -2.55 0.39 16.14", "H -2.51 -1.35 16.02", "H -0.75 0.28 17.96", "H -0.79 -1.47 17.85", "H -3.20 0.31 18.59", "H -2.26 -0.69 19.73", "H -3.26 -1.45 18.47", "H -3.60 -4.75 12.62", "H -2.28 -2.87 9.74"]}, "run_times": ["rev-vdW-DF2 relaxation of a molecule in VASP, with the learned potential PET-MAD-S choosing the steps, 3 runs (18 atoms): 219 to 421 s each on 32 vCPUs (AMD EPYC, Intel Xeon).", "single points of a molecule in VASP, in rev-vdW-DF2, optB88-vdW, BEEF-vdW (18 atoms): 311 s on 32 vCPUs (AMD EPYC).", "single points of a molecule in VASP, in r²SCAN+rVV10 (18 atoms): 372 s on 32 vCPUs (AMD EPYC).", "search over packings with the learned potential PET-MAD-S and D3, 21 runs (54 to 86 atoms): 328 to 1,155 s each on 32 vCPUs (AMD EPYC, Intel Xeon).", "rev-vdW-DF2 relaxation in VASP, with the learned potential PET-MAD-S choosing the steps, 15 runs (66 to 86 atoms): 526 to 1,740 s each on 32 vCPUs (AMD EPYC, Intel Xeon).", "rev-vdW-DF2 relaxation in VASP, with the learned potential PET-MAD-S choosing the steps, 6 runs (30 to 50 atoms): 453 to 3,132 s each on 16 vCPUs (AMD EPYC, Intel Xeon).", "single points in VASP, in rev-vdW-DF2, optB88-vdW, BEEF-vdW, 3 runs (66 to 86 atoms): 541 to 2,782 s each on 32 vCPUs (AMD EPYC, Intel Xeon).", "single points in VASP, in r²SCAN+rVV10, 6 runs (30 to 86 atoms): 914 to 7,090 s each on 32 vCPUs (AMD EPYC, Intel Xeon).", "single points in VASP, in rev-vdW-DF2, with spin, 3 runs (66 to 86 atoms): 551 to 1,136 s each on 32 vCPUs (AMD EPYC, Intel Xeon).", "single points in VASP, in rev-vdW-DF2, optB88-vdW, BEEF-vdW, 3 runs (30 to 50 atoms): 2,128 to 2,767 s each on 16 vCPUs (AMD EPYC, Intel Xeon)."]}